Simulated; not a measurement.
{"formula": "Fr2AsOF5", "space_group": "I4mm", "property": "elastic stiffness", "method": {"name": "r²SCAN, from the stresses under strains of about 1% with the atoms relaxed, at 0 K", "program": "dft", "known_error": "In our tests of r²SCAN on semiconductors and insulators without moments, the bulk modulus was typically 6% from the measured one (167 crystals), and the shear modulus 4%, mostly too high (57)."}, "notes": ["The constants are the independent ones, in Voigt's notation, with x along a and y in the plane of a and b.", "The first three moduli are a polycrystal's, as Hill's means of Reuss's and Voigt's bounds, and they give the sound speeds and the Debye temperature. The hydrostatic bulk modulus is a single crystal's, in the limit of zero pressure. The minimum conductivity is Cahill's estimate of what vibrations alone would carry in the same solid fully disordered, at high temperature, and isn't the crystal's.", "An elastically stable crystal can still have unstable vibrations.", "The values leave out spin–orbit coupling.", "The remaining notes are on the crystal's structure and ground state.", "Nearly all the compounds of Fr from which the hull is built are copies of like elements' compounds, so a missing competing phase is likelier than usual.", "The gap of a halide in r²SCAN is typically 25 to 35% too narrow, by our tests."], "values": {"bulk_modulus_GPa": 17.6, "shear_modulus_GPa": 5.8, "young_modulus_GPa": 15.6, "poisson_ratio": 0.35, "elastically_stable": true, "elastic_constants_GPa": {"C11": 24.9, "C12": 13.8, "C13": 14.1, "C33": 25.1, "C44": 6.2, "C66": 5.6}, "density_g_per_cm3": 5.33, "hydrostatic_bulk_modulus_GPa": 17.6, "bulk_modulus_bounds_GPa": [17.6, 17.6], "shear_modulus_bounds_GPa": [5.8, 5.8], "universal_anisotropy_index": 0.03, "bulk_over_shear_modulus": 3.05, "young_moduli_along_x_y_z_GPa": [14.9, 14.9, 14.8], "linear_compressibilities_along_x_y_z_per_TPa": [19.2, 19.2, 18.3], "longitudinal_sound_speed_km_per_s": 2.18, "transverse_sound_speed_km_per_s": 1.04, "mean_sound_speed_km_per_s": 1.17, "debye_temperature_K": 125, "minimum_lattice_thermal_conductivity_W_per_m_K": 0.3}, "structure": {"cell": {"a": 6.388, "c": 9.645}, "sites": [["Fr", "4b", 0, 0.5, 0], ["As", "2a", 0, 0, 0.2357], ["O", "2a", 0, 0, 0.0638], ["F", "2a", 0, 0, 0.4241], ["F", "8c", 0.1987, 0.1987, 0.2577]], "relaxed_in": "r²SCAN", "starting_structure": "a guess, made by putting other elements into another crystal's structure, with its cell estimated from like compounds, by learned potentials and a fit to DFT's volumes"}, "ground_state": {"method": "r²SCAN", "program": "dft", "energy_above_hull_meV_per_atom": 0, "magnetic_order": "none"}, "run_times": {"this_property": ["r²SCAN relaxation in a fixed cell for the elastic constants, 2 runs (9 atoms, 5×5×5 k-mesh): 24 s (6 steps) and 44 s (5 steps) on 16 vCPUs.", "r²SCAN relaxation in a fixed cell for the elastic constants, 3 runs (9 atoms, 5×5×5 k-mesh): from 16 s (3 steps) to 42 s (5 steps) on 4 vCPUs (AMD EPYC), summing to 99 s.", "Together these used 25 vCPU-minutes."]}}